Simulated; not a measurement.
{"formula": "Sc2AsO2", "space_group": "I4/mmm", "property": "Bader charges", "method": {"name": "r²SCAN, with Bader's analysis of the density", "program": "our DFT code", "known_error": "In our tests on over 100 crystals, our DFT code's and VASP's mean charges of an element differed by 0.01 e in the median, and by about 0.3 e at most, in perchlorates, where our DFT code's match a calculation with all the electrons."}, "notes": ["A Bader charge is not an oxidation state: in a salt it's usually smaller, and in an alloy it also counts how the atoms share the space.", "Our own script averages the atoms' charges, and gives any maximum of the density on a bond between two like atoms of a non-metal or metalloid to those atoms.", "Electrons between the atoms, as in an electride, count as an atom's unless the density has a maximum there."], "values": {"mean_charges_e": {"Sc": 1.98, "As": -1.29, "O": -1.33}, "mean_basin_volumes_Å3": {"As": 33.4, "Sc": 9.7, "O": 11.5}}, "structure": {"cell": {"a": 3.551, "c": 12.034}, "sites": [["As", "2a", 0, 0, 0], ["Sc", "4e", 0, 0, 0.3358], ["O", "4d", 0, 0.5, 0.25]], "relaxed_in": "r²SCAN", "starting_structure": "a guess, made by putting other elements into a structure that a learned potential had relaxed, and scaling its cell"}, "ground_state": {"method": "r²SCAN", "program": "our DFT code", "energy_above_hull_meV_per_atom": 193, "magnetic_order": "none"}, "run_times": {"this_property": ["Our DFT code, r²SCAN single point with Bader charges (5 atoms, 1,125 k-points): 9 s on 4 vCPUs (AMD EPYC)."]}}